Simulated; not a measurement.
{"series": "Thermal ALD on tetragonal WSi₂(112) with SiH3N(CH3)2", "what_changes": "the metal's precursor", "about": "These values are gathered from the members' own records, and the series may have further members that aren't given here. A pair of members is compared in the methods that have both. The methods disagree on it if two put it in opposite orders, each by more than any stated margin, and it's otherwise too close to tell if one is within that margin. Signs are counted likewise. A percentage is null where the mean size is within the margin. Agreement between methods doesn't show that they're right.", "quantities": [{"quantity": "the lowest temperature at which the film grows, limited or not, in K", "methods_and_checks": ["Our own mean-field simulations of thermal ALD on one face of the film, every 25 °C from 50 to 650 °C, with rate constants from plane-wave DFT: rev-vdW-DF2's structures and vibrations, and each functional's single points. Doses are 10 Pa of the precursor for 2 s and 100 Pa of each co-reactant for 10 s. optB88-vdW is close kin to rev-vdW-DF2, and RPBE has no dispersion, which can give a molecule a false barrier to landing. The model has only the film's own surface and buries free carbon only where a quantity says so, so it can miss the decomposition that ends a real window. It assumes that by-products never return, so that an uphill cycle can run, that a dose of Si or B limits itself, and that just one layer of a compound film can react in a cycle, and mixes freely. It also assumes that H and a co-reactant's own species don't crowd the precursor's, though in DFT's layers they do. Many windows rest on that, so a note gives rev-vdW-DF2's value with shared crowding where it differs. Each cycle has its own list of steps, whose choice can change a carbon-bearing precursor's growth hundreds of times, and decide whether there is any. A full layer can jam, since a step's products need their whole size in it, which can give a false lack of growth. Growth can be very sensitive to those sizes: making one residue 7% smaller cut one cycle's a hundredfold, and giving fragments that differ only in H their own sizes, in place of one, moved some onsets by over 200 K, in several functionals alike. Growth counts as the film's where it's near its composition, the precursor doesn't go on depositing with its residues, and no one foreign solid stays favoured, with over one atom a nm² of its foreign elements on the face, through all the doses (in unlimited growth, the precursor's) of the last cycle, or of most of the last ones where they swing. One usually is after some dose, so a real film may be impure. Growth doesn't count as self-limited where a longer dose of the precursor, or of a co-reactant with Al or Zn, was found to raise the deposit steeply, to several layers. All four functionals put every checked deposition from a halide, a carbonyl or RuO4 too far uphill, by about half of its enthalpy's mean size, so a lack of growth, or etching, may be false even where they agree. This model missed our pass mark against published processes (70% of each outcome right, and temperatures within 50 K, better than guessing their median and 75% in order). So did an earlier version, whose cases guided its changes. It ran at its own doses, on flat faces, and is fitted to no case, but wasn't built blind to any. Growth counted, self-limited or not, at any temperature that the paper tried, unless one foreign solid stayed favoured. The figures are rev-vdW-DF2's. Its new cases are too few for a pass. Of 6 processes that grew the metal, it grew it in 3, but all of those are just old cases with one more dose. In 6 that grew an oxide or a nitride, it grew no metal, but nothing else either. For 7 precursors, its temperatures of decomposition were a mean 219 K from the published ones (42% of the absolute temperature; +162 K with its sign), or 120 K (23%; +40 K) if their carbon can become graphite, against 85 K for guessing their median. Many of the published ones are only upper bounds, and one is disputed. On the old cases, which are no test of the changes, it grew the metal in 19 of the 24 that did (RPBE in 4, and rev-vdW-DF2 in 2 if every adsorbate crowds every other), and wrongly in 3 of the 11 that didn't. It was off by 78 K (16%; +58 K) in 18 lowest reported temperatures of growth, against 47 K for guessing, and by 267 K (50%; +255 K) in 8 of decomposition, or 126 K (24%; +37 K) with graphite, against 86 K. Temperatures outside 50 to 650 °C count as those ends, and without graphite 9 of the 15 precursors didn't decompose below 650 °C. Most of the processes that grew the metal burn the ligands of Ru, Rh or Ir, and none confirms the model's growth from a chloride, or of a silicide or an aluminide. The model also missed our pass mark on published processes for Co, Cu, Ni, Pt, W and four nitrides, with no silicide or aluminide among them. They were listed beforehand, but the model was then changed after runs on closely related cycles, and a few weren't calculated. In rev-vdW-DF2 it grew the metal in 13 of 15 that did (7 if every adsorbate crowds every other, and 4 in RPBE), though two of those were only a Cu precursor's own decomposition. The count stayed at 13 until more of nitrogen's steps were added, which made it 14, but that came after these results had been seen, so the gain is no test. It grew the metal in just 2 of 12 more that had been set aside as poorer tests. It grew a conducting nitride in 2 of 10 that did, and only from 450 °C. Of 28 that gave an oxide, another nitride or nothing, it wrongly grew the conductor in 11 (4 with that crowding), and nothing in 14. With O₂ or O₃ as the only co-reactant, all 12 processes of Co, Cu, Ni and W really gave oxides, but it gave the metal in 7. It was off by a mean 122 K (23% of the absolute temperature; +89 K with its sign) in 11 lowest reported temperatures of growth, most of all on the nitrides, against 79 K for guessing their median. In 11 temperatures of decomposition, many only bounds and none on Cu or Ni, it was off by 264 K (51%; +264 K), or 135 K (26%; +84 K) with graphite, against 66 K. Those figures count as 650 °C the 2 that didn't grow below that, and the 7 that didn't decompose (1 with graphite)."], "members": [{"member": "W((CH3)3CN)2(N(CH3)2)2", "note": "None up to 923 K in rev-vdW-DF2, r²SCAN+rVV10, optB88-vdW and RPBE. The cycles already deposit from 798 K in rev-vdW-DF2 (solid Si3N4), 848 K in r²SCAN+rVV10 (solid Si3N4) and 848 K in optB88-vdW (solid Si3N4), and only the favouring of that solid keeps this from counting. How much of it would form wasn't calculated. Any metal from the precursor by itself grows at this compound face's rates, though it would soon cover the face, so such growth may be false. At 350 to 425 °C in rev-vdW-DF2; 375 to 450 °C in r²SCAN+rVV10; 350 to 425 °C in optB88-vdW the deposit rises in step with the precursor's dose, though the precursor alone deposits almost nothing. That run has only the shared steps, and may crowd the precursor's own O, N or Si differently, so either result may be false. The precursor's carbon has no sink in the model's main runs, so any that stays shuts the face, and limits the growth by assumption. A lack of deposition by the precursor alone, or a window's upper end, is therefore no sign that it's stable. In the other limit, if its carbon can also become graphite with no barrier, which may be too easy, the precursor alone first goes on depositing at 600 °C in rev-vdW-DF2. Only bare C atoms and chains become graphite, so any other fragments can jam the face, and delay that by over 100 K. Near or below the simulated amounts of N* and Si*, DFT's layers rebuild the face or react, so their saturation is unsure, and a real face may go on reacting."}, {"member": "W(C6H6)2", "note": "None up to 923 K in rev-vdW-DF2, r²SCAN+rVV10, optB88-vdW and RPBE. The cycles already deposit from 923 K in rev-vdW-DF2 (solid SiC), and only the favouring of that solid keeps this from counting. How much of it would form wasn't calculated. The precursor's carbon has no sink in the model's main runs, so any that stays shuts the face, and limits the growth by assumption. A lack of deposition by the precursor alone, or a window's upper end, is therefore no sign that it's stable. In the other limit, if its carbon can also become graphite with no barrier, which may be too easy, the precursor alone first goes on depositing at 650 °C in rev-vdW-DF2. Only bare C atoms and chains become graphite, so any other fragments can jam the face, and delay that by over 100 K. Near or below the simulated amounts of Si*, DFT's layers rebuild the face or react, so their saturation is unsure, and a real face may go on reacting."}, {"member": "W(CH3)6", "note": "None up to 923 K in rev-vdW-DF2, r²SCAN+rVV10, optB88-vdW and RPBE. The cycles already deposit from 448 K in rev-vdW-DF2 (solid SiC), 523 K in r²SCAN+rVV10 (solid C) and 473 K in optB88-vdW (solid SiC), and only the favouring of that solid keeps this from counting. How much of it would form wasn't calculated. Any metal from the precursor by itself grows at this compound face's rates, though it would soon cover the face, so such growth may be false. The precursor's carbon has no sink in the model's main runs, so any that stays shuts the face, and limits the growth by assumption. A lack of deposition by the precursor alone, or a window's upper end, is therefore no sign that it's stable. In the other limit, if its carbon can also become graphite with no barrier, which may be too easy, the precursor alone first goes on depositing at 275 °C in rev-vdW-DF2. Only bare C atoms and chains become graphite, so any other fragments can jam the face, and delay that by over 100 K. Near or below the simulated amounts of CHC* and Si*, DFT's layers rebuild the face or react, so their saturation is unsure, and a real face may go on reacting."}, {"member": "W(CO)6", "note": "None up to 923 K in r²SCAN+rVV10 and RPBE. With shared crowding, none. The cycles already deposit from 523 K in rev-vdW-DF2 (solid SiC), 548 K in r²SCAN+rVV10 (solid SiC) and 523 K in optB88-vdW (solid SiC), and only the favouring of that solid keeps this from counting. How much of it would form wasn't calculated. Any metal from the precursor by itself grows at this compound face's rates, though it would soon cover the face, so such growth may be false. The precursor's carbon has no sink in the model's main runs, so any that stays shuts the face, and limits the growth by assumption. A lack of deposition by the precursor alone, or a window's upper end, is therefore no sign that it's stable. In the other limit, if its carbon can also become graphite with no barrier, which may be too easy, the precursor alone first goes on depositing at 250 °C in rev-vdW-DF2. Only bare C atoms and chains become graphite, so any other fragments can jam the face, and delay that by over 100 K. Near or below the simulated amounts of CHC* and Si*, DFT's layers rebuild the face or react, so their saturation is unsure, and a real face may go on reacting.", "rev-vdW-DF2": 898.0, "optB88-vdW": 848.0}, {"member": "WBr5", "note": "None up to 923 K in RPBE. With shared crowding, 923 K. The cycles already deposit from 498 K in rev-vdW-DF2 (solid Si3N4), and only the favouring of that solid keeps this from counting. How much of it would form wasn't calculated. Any metal from the precursor by itself grows at this compound face's rates, though it would soon cover the face, so such growth may be false. WBr4 (which is assumed to be as volatile as WCl4) leaves as fast as its vapour pressure in the model allows at 150 °C in rev-vdW-DF2; 200 to 225 °C in optB88-vdW. That rate is an upper bound, and the pressure can be several powers of ten off, so any etching, onset or end of growth there is unsure. In rev-vdW-DF2 at 275 to 400 °C a dose converts or removes nearly all of the main solid in the one layer within reach, so with a deeper reach it might go on. Near or below the simulated amounts of Si*, DFT's layers rebuild the face or react, so their saturation is unsure, and a real face may go on reacting.", "rev-vdW-DF2": 523.0, "r²SCAN+rVV10": 573.0, "optB88-vdW": 523.0}, {"member": "WCl5", "note": "None up to 923 K in RPBE. With shared crowding, none. At 325 °C rev-vdW-DF2 favours solid WCl3 after WCl5, by 0.13 eV an atom. The model keeps such atoms on top, for another dose to remove, so a real film may be less pure, or that solid. That rate is an upper bound, and the pressure can be several powers of ten off, so any etching, onset or end of growth there is unsure. At 225 °C in rev-vdW-DF2 the cycles don't settle, but swing, and their mean is given. Such swings need the model's uniform layer, and may not be real. Up to 400 °C the film is etched as WCl4 in only some functionals (375 to 400 °C in RPBE), so that may be their error. In rev-vdW-DF2 at 225 and 275 to 400 °C a dose converts or removes nearly all of the main solid in the one layer within reach, so with a deeper reach it might go on. Near or below the simulated amounts of Cl* and Si*, DFT's layers rebuild the face or react, so their saturation is unsure, and a real face may go on reacting.", "rev-vdW-DF2": 498.0, "r²SCAN+rVV10": 598.0, "optB88-vdW": 523.0}, {"member": "WCl6", "note": "None up to 923 K in RPBE. With shared crowding, none. At 325 °C rev-vdW-DF2 favours solid WCl3 after WCl6, by 0.14 eV an atom. The model keeps such atoms on top, for another dose to remove, so a real film may be less pure, or that solid. Up to 400 °C the film is etched as WCl5 in only some functionals (325 °C in RPBE), so that may be their error. Up to 400 °C the film is etched as WCl4 in only some functionals (350 to 400 °C in RPBE), so that may be their error. Whether the film grows up to 400 °C in rev-vdW-DF2 is reversed if a metal atom can join or leave the film with one halogen, as at a kink. In rev-vdW-DF2 at 225 to 400 °C a dose converts or removes nearly all of the main solid in the one layer within reach, so with a deeper reach it might go on. Near or below the simulated amounts of Cl* and Si*, DFT's layers rebuild the face or react, so their saturation is unsure, and a real face may go on reacting.", "rev-vdW-DF2": 523.0, "r²SCAN+rVV10": 648.0, "optB88-vdW": 523.0}, {"member": "WF6", "note": "None up to 923 K in RPBE. With shared crowding, 623 K. A functional was run so long at one temperature at most, so growth may start late at others too. In rev-vdW-DF2 at 325 to 400 °C a dose converts or removes nearly all of the main solid in the one layer within reach, so with a deeper reach it might go on. Near or below the simulated amounts of F* and Si*, DFT's layers rebuild the face or react, so their saturation is unsure, and a real face may go on reacting.", "rev-vdW-DF2": 498.0, "r²SCAN+rVV10": 573.0, "optB88-vdW": 523.0}, {"member": "WO2Cl2", "note": "None up to 923 K in r²SCAN+rVV10, optB88-vdW and RPBE. With shared crowding, none. The cycles already deposit from 848 K in rev-vdW-DF2 (solid SiO2) and 848 K in optB88-vdW (solid SiO2), and only the favouring of that solid keeps this from counting. How much of it would form wasn't calculated. SiO leaves as fast as its vapour pressure in the model allows at 550 to 650 °C in rev-vdW-DF2; 550 to 650 °C in optB88-vdW; 425 to 450 °C in RPBE. That rate is an upper bound, and the pressure can be several powers of ten off, so any etching, onset or end of growth there is unsure. In rev-vdW-DF2 WO2Cl2's dose is over 10,000 times its vapour pressure at 50 °C, so it would probably just condense there. The model doesn't let it, so any growth there may be false. Near or below the simulated amounts of O* and Si*, DFT's layers rebuild the face or react, so their saturation is unsure, and a real face may go on reacting.", "rev-vdW-DF2": 923.0}, {"member": "WOCl4", "note": "None up to 923 K in rev-vdW-DF2, r²SCAN+rVV10, optB88-vdW and RPBE. The cycles already deposit from 848 K in optB88-vdW (solid SiO2), and only the favouring of that solid keeps this from counting. How much of it would form wasn't calculated. That rate is an upper bound, and the pressure can be several powers of ten off, so any etching, onset or end of growth there is unsure. Near or below the simulated amounts of O* and Si*, DFT's layers rebuild the face or react, so their saturation is unsure, and a real face may go on reacting."}, {"member": "WOF4", "note": "None up to 923 K in r²SCAN+rVV10 and RPBE. With shared crowding, none. The cycles already deposit from 848 K in rev-vdW-DF2 (solid SiO2) and 848 K in optB88-vdW (solid SiO2), and only the favouring of that solid keeps this from counting. How much of it would form wasn't calculated. SiO leaves as fast as its vapour pressure in the model allows at 550 to 600 °C in rev-vdW-DF2; 550 to 650 °C in optB88-vdW. That rate is an upper bound, and the pressure can be several powers of ten off, so any etching, onset or end of growth there is unsure. Near or below the simulated amounts of F*, O* and Si*, DFT's layers rebuild the face or react, so their saturation is unsure, and a real face may go on reacting.", "rev-vdW-DF2": 873.0, "optB88-vdW": 923.0}], "agreement": {"margin": 25.0, "all methods": {"on_each_member's_sign": {"agree": 6, "disagree": 0}, "on_each_pair's_order": {"agree": 8, "disagree": 0, "too_close_to_tell": 7}}, "optB88-vdW against rev-vdW-DF2": {"on_each_member's_sign": {"agree": 6, "disagree": 0}, "on_each_pair's_order": {"agree": 8, "disagree": 0, "too_close_to_tell": 7}, "mean_difference": 8.33, "mean_absolute_difference_as_percent_of_the_mean_size": 3.9, "mean_absolute_difference_in_changes_between_members_as_percent_of_their_mean_size": 19.2}, "r²SCAN+rVV10 against rev-vdW-DF2": {"on_each_member's_sign": {"agree": 4, "disagree": 0}, "on_each_pair's_order": {"agree": 0, "disagree": 0, "too_close_to_tell": 6}, "mean_difference": 87.5, "mean_absolute_difference_as_percent_of_the_mean_size": 17.1, "mean_absolute_difference_in_changes_between_members_as_percent_of_their_mean_size": null}}}, {"quantity": "the lowest temperature at which the precursor by itself goes on depositing its metal, or a carbide, nitride, oxide or phosphide of it, in K", "methods_and_checks": ["Our own mean-field simulations of thermal ALD on one face of the film, every 25 °C from 50 to 650 °C, with rate constants from plane-wave DFT: rev-vdW-DF2's structures and vibrations, and each functional's single points. Doses are 10 Pa of the precursor for 2 s and 100 Pa of each co-reactant for 10 s. optB88-vdW is close kin to rev-vdW-DF2, and RPBE has no dispersion, which can give a molecule a false barrier to landing. The model has only the film's own surface and buries free carbon only where a quantity says so, so it can miss the decomposition that ends a real window. It assumes that by-products never return, so that an uphill cycle can run, that a dose of Si or B limits itself, and that just one layer of a compound film can react in a cycle, and mixes freely. It also assumes that H and a co-reactant's own species don't crowd the precursor's, though in DFT's layers they do. Many windows rest on that, so a note gives rev-vdW-DF2's value with shared crowding where it differs. Each cycle has its own list of steps, whose choice can change a carbon-bearing precursor's growth hundreds of times, and decide whether there is any. A full layer can jam, since a step's products need their whole size in it, which can give a false lack of growth. Growth can be very sensitive to those sizes: making one residue 7% smaller cut one cycle's a hundredfold, and giving fragments that differ only in H their own sizes, in place of one, moved some onsets by over 200 K, in several functionals alike. Growth counts as the film's where it's near its composition, the precursor doesn't go on depositing with its residues, and no one foreign solid stays favoured, with over one atom a nm² of its foreign elements on the face, through all the doses (in unlimited growth, the precursor's) of the last cycle, or of most of the last ones where they swing. One usually is after some dose, so a real film may be impure. Growth doesn't count as self-limited where a longer dose of the precursor, or of a co-reactant with Al or Zn, was found to raise the deposit steeply, to several layers. All four functionals put every checked deposition from a halide, a carbonyl or RuO4 too far uphill, by about half of its enthalpy's mean size, so a lack of growth, or etching, may be false even where they agree. This model missed our pass mark against published processes (70% of each outcome right, and temperatures within 50 K, better than guessing their median and 75% in order). So did an earlier version, whose cases guided its changes. It ran at its own doses, on flat faces, and is fitted to no case, but wasn't built blind to any. Growth counted, self-limited or not, at any temperature that the paper tried, unless one foreign solid stayed favoured. The figures are rev-vdW-DF2's. Its new cases are too few for a pass. Of 6 processes that grew the metal, it grew it in 3, but all of those are just old cases with one more dose. In 6 that grew an oxide or a nitride, it grew no metal, but nothing else either. For 7 precursors, its temperatures of decomposition were a mean 219 K from the published ones (42% of the absolute temperature; +162 K with its sign), or 120 K (23%; +40 K) if their carbon can become graphite, against 85 K for guessing their median. Many of the published ones are only upper bounds, and one is disputed. On the old cases, which are no test of the changes, it grew the metal in 19 of the 24 that did (RPBE in 4, and rev-vdW-DF2 in 2 if every adsorbate crowds every other), and wrongly in 3 of the 11 that didn't. It was off by 78 K (16%; +58 K) in 18 lowest reported temperatures of growth, against 47 K for guessing, and by 267 K (50%; +255 K) in 8 of decomposition, or 126 K (24%; +37 K) with graphite, against 86 K. Temperatures outside 50 to 650 °C count as those ends, and without graphite 9 of the 15 precursors didn't decompose below 650 °C. Most of the processes that grew the metal burn the ligands of Ru, Rh or Ir, and none confirms the model's growth from a chloride, or of a silicide or an aluminide. The model also missed our pass mark on published processes for Co, Cu, Ni, Pt, W and four nitrides, with no silicide or aluminide among them. They were listed beforehand, but the model was then changed after runs on closely related cycles, and a few weren't calculated. In rev-vdW-DF2 it grew the metal in 13 of 15 that did (7 if every adsorbate crowds every other, and 4 in RPBE), though two of those were only a Cu precursor's own decomposition. The count stayed at 13 until more of nitrogen's steps were added, which made it 14, but that came after these results had been seen, so the gain is no test. It grew the metal in just 2 of 12 more that had been set aside as poorer tests. It grew a conducting nitride in 2 of 10 that did, and only from 450 °C. Of 28 that gave an oxide, another nitride or nothing, it wrongly grew the conductor in 11 (4 with that crowding), and nothing in 14. With O₂ or O₃ as the only co-reactant, all 12 processes of Co, Cu, Ni and W really gave oxides, but it gave the metal in 7. It was off by a mean 122 K (23% of the absolute temperature; +89 K with its sign) in 11 lowest reported temperatures of growth, most of all on the nitrides, against 79 K for guessing their median. In 11 temperatures of decomposition, many only bounds and none on Cu or Ni, it was off by 264 K (51%; +264 K), or 135 K (26%; +84 K) with graphite, against 66 K. Those figures count as 650 °C the 2 that didn't grow below that, and the 7 that didn't decompose (1 with graphite)."], "members": [{"member": "W((CH3)3CN)2(N(CH3)2)2", "note": "No temperature can be given in RPBE. Any metal from the precursor by itself grows at this compound face's rates, though it would soon cover the face, so such growth may be false. At 350 to 425 °C in rev-vdW-DF2; 375 to 450 °C in r²SCAN+rVV10; 350 to 425 °C in optB88-vdW the deposit rises in step with the precursor's dose, though the precursor alone deposits almost nothing. That run has only the shared steps, and may crowd the precursor's own O, N or Si differently, so either result may be false. The precursor's carbon has no sink in the model's main runs, so any that stays shuts the face, and limits the growth by assumption. A lack of deposition by the precursor alone, or a window's upper end, is therefore no sign that it's stable. In the other limit, if its carbon can also become graphite with no barrier, which may be too easy, the precursor alone first goes on depositing at 600 °C in rev-vdW-DF2. Only bare C atoms and chains become graphite, so any other fragments can jam the face, and delay that by over 100 K. Near or below the simulated amounts of N*, DFT's layers rebuild the face or react, so their saturation is unsure, and a real face may go on reacting.", "rev-vdW-DF2": 873.0, "r²SCAN+rVV10": 873.0, "optB88-vdW": 873.0}, {"member": "W(C6H6)2", "note": "No temperature can be given in rev-vdW-DF2, r²SCAN+rVV10, optB88-vdW and RPBE. The precursor's carbon has no sink in the model's main runs, so any that stays shuts the face, and limits the growth by assumption. A lack of deposition by the precursor alone, or a window's upper end, is therefore no sign that it's stable. In the other limit, if its carbon can also become graphite with no barrier, which may be too easy, the precursor alone first goes on depositing at 650 °C in rev-vdW-DF2. Only bare C atoms and chains become graphite, so any other fragments can jam the face, and delay that by over 100 K."}, {"member": "W(CH3)6", "note": "No temperature can be given in RPBE. With shared crowding, 573 K. Any metal from the precursor by itself grows at this compound face's rates, though it would soon cover the face, so such growth may be false. The precursor's carbon has no sink in the model's main runs, so any that stays shuts the face, and limits the growth by assumption. A lack of deposition by the precursor alone, or a window's upper end, is therefore no sign that it's stable. In the other limit, if its carbon can also become graphite with no barrier, which may be too easy, the precursor alone first goes on depositing at 275 °C in rev-vdW-DF2. Only bare C atoms and chains become graphite, so any other fragments can jam the face, and delay that by over 100 K. Near or below the simulated amounts of CHC*, DFT's layers rebuild the face or react, so their saturation is unsure, and a real face may go on reacting.", "rev-vdW-DF2": 548.0, "r²SCAN+rVV10": 523.0, "optB88-vdW": 573.0}, {"member": "W(CO)6", "note": "No temperature can be given in RPBE. Any metal from the precursor by itself grows at this compound face's rates, though it would soon cover the face, so such growth may be false. The precursor's carbon has no sink in the model's main runs, so any that stays shuts the face, and limits the growth by assumption. A lack of deposition by the precursor alone, or a window's upper end, is therefore no sign that it's stable. In the other limit, if its carbon can also become graphite with no barrier, which may be too easy, the precursor alone first goes on depositing at 250 °C in rev-vdW-DF2. Only bare C atoms and chains become graphite, so any other fragments can jam the face, and delay that by over 100 K.", "rev-vdW-DF2": 523.0, "r²SCAN+rVV10": 573.0, "optB88-vdW": 523.0}, {"member": "WBr5", "note": "None up to 923 K in r²SCAN+rVV10 and optB88-vdW. Any metal from the precursor by itself grows at this compound face's rates, though it would soon cover the face, so such growth may be false. WBr4 (which is assumed to be as volatile as WCl4) leaves as fast as its vapour pressure in the model allows at 150 °C in rev-vdW-DF2; 200 °C in optB88-vdW. That rate is an upper bound, and the pressure can be several powers of ten off, so any etching, onset or end of growth there is unsure.", "rev-vdW-DF2": 923.0, "RPBE": 623.0}, {"member": "WCl5", "note": "None up to 923 K in rev-vdW-DF2, r²SCAN+rVV10, optB88-vdW and RPBE. That rate is an upper bound, and the pressure can be several powers of ten off, so any etching, onset or end of growth there is unsure. Near or below the simulated amounts of Cl*, DFT's layers rebuild the face or react, so their saturation is unsure, and a real face may go on reacting."}, {"member": "WCl6", "note": "None up to 923 K in rev-vdW-DF2, r²SCAN+rVV10, optB88-vdW and RPBE. Near or below the simulated amounts of Cl*, DFT's layers rebuild the face or react, so their saturation is unsure, and a real face may go on reacting."}, {"member": "WF6", "note": "None up to 923 K in rev-vdW-DF2, r²SCAN+rVV10, optB88-vdW and RPBE. Near or below the simulated amounts of F*, DFT's layers rebuild the face or react, so their saturation is unsure, and a real face may go on reacting."}, {"member": "WO2Cl2", "note": "None up to 923 K in rev-vdW-DF2, r²SCAN+rVV10, optB88-vdW and RPBE. SiO leaves as fast as its vapour pressure in the model allows at 550 °C in rev-vdW-DF2; 425 °C in RPBE. That rate is an upper bound, and the pressure can be several powers of ten off, so any etching, onset or end of growth there is unsure. In rev-vdW-DF2 WO2Cl2's dose is over 10,000 times its vapour pressure at 50 °C, so it would probably just condense there. The model doesn't let it, so any growth there may be false. Near or below the simulated amounts of O*, DFT's layers rebuild the face or react, so their saturation is unsure, and a real face may go on reacting."}, {"member": "WOCl4", "note": "None up to 923 K in rev-vdW-DF2, r²SCAN+rVV10, optB88-vdW and RPBE. WOCl3 leaves as fast as its vapour pressure in the model allows at 150 °C in optB88-vdW. That rate is an upper bound, and the pressure can be several powers of ten off, so any etching, onset or end of growth there is unsure. Near or below the simulated amounts of O*, DFT's layers rebuild the face or react, so their saturation is unsure, and a real face may go on reacting."}, {"member": "WOF4", "note": "None up to 923 K in rev-vdW-DF2, r²SCAN+rVV10, optB88-vdW and RPBE. Near or below the simulated amounts of F* and O*, DFT's layers rebuild the face or react, so their saturation is unsure, and a real face may go on reacting."}], "agreement": {"margin": 25.0, "all methods but RPBE": {"on_each_member's_sign": {"agree": 3, "disagree": 0}, "on_each_pair's_order": {"agree": 2, "disagree": 1}}, "all methods": {"on_each_member's_sign": {"agree": 4, "disagree": 0}, "on_each_pair's_order": {"agree": 2, "disagree": 1}}, "r²SCAN+rVV10 against rev-vdW-DF2": {"on_each_member's_sign": {"agree": 3, "disagree": 0}, "on_each_pair's_order": {"agree": 2, "disagree": 0, "too_close_to_tell": 1}, "mean_difference": 8.33, "mean_absolute_difference_as_percent_of_the_mean_size": 3.9, "mean_absolute_difference_in_changes_between_members_as_percent_of_their_mean_size": 21.4}, "optB88-vdW against rev-vdW-DF2": {"on_each_member's_sign": {"agree": 3, "disagree": 0}, "on_each_pair's_order": {"agree": 2, "disagree": 0, "too_close_to_tell": 1}, "mean_difference": 8.33, "mean_absolute_difference_as_percent_of_the_mean_size": 1.3, "mean_absolute_difference_in_changes_between_members_as_percent_of_their_mean_size": 7.1}}}, {"quantity": "the lowest temperature at which one dose of the precursor by itself leaves a C atom a nm² in broken ligands, in K", "methods_and_checks": ["Our own mean-field simulations of thermal ALD on one face of the film, every 25 °C from 50 to 650 °C, with rate constants from plane-wave DFT: rev-vdW-DF2's structures and vibrations, and each functional's single points. Doses are 10 Pa of the precursor for 2 s and 100 Pa of each co-reactant for 10 s. optB88-vdW is close kin to rev-vdW-DF2, and RPBE has no dispersion, which can give a molecule a false barrier to landing. The model has only the film's own surface and buries free carbon only where a quantity says so, so it can miss the decomposition that ends a real window. It assumes that by-products never return, so that an uphill cycle can run, that a dose of Si or B limits itself, and that just one layer of a compound film can react in a cycle, and mixes freely. It also assumes that H and a co-reactant's own species don't crowd the precursor's, though in DFT's layers they do. Many windows rest on that, so a note gives rev-vdW-DF2's value with shared crowding where it differs. Each cycle has its own list of steps, whose choice can change a carbon-bearing precursor's growth hundreds of times, and decide whether there is any. A full layer can jam, since a step's products need their whole size in it, which can give a false lack of growth. Growth can be very sensitive to those sizes: making one residue 7% smaller cut one cycle's a hundredfold, and giving fragments that differ only in H their own sizes, in place of one, moved some onsets by over 200 K, in several functionals alike. Growth counts as the film's where it's near its composition, the precursor doesn't go on depositing with its residues, and no one foreign solid stays favoured, with over one atom a nm² of its foreign elements on the face, through all the doses (in unlimited growth, the precursor's) of the last cycle, or of most of the last ones where they swing. One usually is after some dose, so a real film may be impure. Growth doesn't count as self-limited where a longer dose of the precursor, or of a co-reactant with Al or Zn, was found to raise the deposit steeply, to several layers. All four functionals put every checked deposition from a halide, a carbonyl or RuO4 too far uphill, by about half of its enthalpy's mean size, so a lack of growth, or etching, may be false even where they agree. This model missed our pass mark against published processes (70% of each outcome right, and temperatures within 50 K, better than guessing their median and 75% in order). So did an earlier version, whose cases guided its changes. It ran at its own doses, on flat faces, and is fitted to no case, but wasn't built blind to any. Growth counted, self-limited or not, at any temperature that the paper tried, unless one foreign solid stayed favoured. The figures are rev-vdW-DF2's. Its new cases are too few for a pass. Of 6 processes that grew the metal, it grew it in 3, but all of those are just old cases with one more dose. In 6 that grew an oxide or a nitride, it grew no metal, but nothing else either. For 7 precursors, its temperatures of decomposition were a mean 219 K from the published ones (42% of the absolute temperature; +162 K with its sign), or 120 K (23%; +40 K) if their carbon can become graphite, against 85 K for guessing their median. Many of the published ones are only upper bounds, and one is disputed. On the old cases, which are no test of the changes, it grew the metal in 19 of the 24 that did (RPBE in 4, and rev-vdW-DF2 in 2 if every adsorbate crowds every other), and wrongly in 3 of the 11 that didn't. It was off by 78 K (16%; +58 K) in 18 lowest reported temperatures of growth, against 47 K for guessing, and by 267 K (50%; +255 K) in 8 of decomposition, or 126 K (24%; +37 K) with graphite, against 86 K. Temperatures outside 50 to 650 °C count as those ends, and without graphite 9 of the 15 precursors didn't decompose below 650 °C. Most of the processes that grew the metal burn the ligands of Ru, Rh or Ir, and none confirms the model's growth from a chloride, or of a silicide or an aluminide. The model also missed our pass mark on published processes for Co, Cu, Ni, Pt, W and four nitrides, with no silicide or aluminide among them. They were listed beforehand, but the model was then changed after runs on closely related cycles, and a few weren't calculated. In rev-vdW-DF2 it grew the metal in 13 of 15 that did (7 if every adsorbate crowds every other, and 4 in RPBE), though two of those were only a Cu precursor's own decomposition. The count stayed at 13 until more of nitrogen's steps were added, which made it 14, but that came after these results had been seen, so the gain is no test. It grew the metal in just 2 of 12 more that had been set aside as poorer tests. It grew a conducting nitride in 2 of 10 that did, and only from 450 °C. Of 28 that gave an oxide, another nitride or nothing, it wrongly grew the conductor in 11 (4 with that crowding), and nothing in 14. With O₂ or O₃ as the only co-reactant, all 12 processes of Co, Cu, Ni and W really gave oxides, but it gave the metal in 7. It was off by a mean 122 K (23% of the absolute temperature; +89 K with its sign) in 11 lowest reported temperatures of growth, most of all on the nitrides, against 79 K for guessing their median. In 11 temperatures of decomposition, many only bounds and none on Cu or Ni, it was off by 264 K (51%; +264 K), or 135 K (26%; +84 K) with graphite, against 66 K. Those figures count as 650 °C the 2 that didn't grow below that, and the 7 that didn't decompose (1 with graphite)."], "members": [{"member": "W((CH3)3CN)2(N(CH3)2)2", "note": "None up to 923 K in RPBE. Perhaps lower in optB88-vdW. With shared crowding, 473 K. Any metal from the precursor by itself grows at this compound face's rates, though it would soon cover the face, so such growth may be false. At 350 to 425 °C in rev-vdW-DF2; 375 to 450 °C in r²SCAN+rVV10; 350 to 425 °C in optB88-vdW the deposit rises in step with the precursor's dose, though the precursor alone deposits almost nothing. That run has only the shared steps, and may crowd the precursor's own O, N or Si differently, so either result may be false. The precursor's carbon has no sink in the model's main runs, so any that stays shuts the face, and limits the growth by assumption. A lack of deposition by the precursor alone, or a window's upper end, is therefore no sign that it's stable. In the other limit, if its carbon can also become graphite with no barrier, which may be too easy, the precursor alone first goes on depositing at 600 °C in rev-vdW-DF2. Only bare C atoms and chains become graphite, so any other fragments can jam the face, and delay that by over 100 K. Near or below the simulated amounts of N*, DFT's layers rebuild the face or react, so their saturation is unsure, and a real face may go on reacting.", "rev-vdW-DF2": 498.0, "r²SCAN+rVV10": 423.0, "optB88-vdW": 323.0}, {"member": "W(C6H6)2", "note": "None up to 923 K in RPBE. Perhaps lower in rev-vdW-DF2, r²SCAN+rVV10 and optB88-vdW. The precursor's carbon has no sink in the model's main runs, so any that stays shuts the face, and limits the growth by assumption. A lack of deposition by the precursor alone, or a window's upper end, is therefore no sign that it's stable. In the other limit, if its carbon can also become graphite with no barrier, which may be too easy, the precursor alone first goes on depositing at 650 °C in rev-vdW-DF2. Only bare C atoms and chains become graphite, so any other fragments can jam the face, and delay that by over 100 K.", "rev-vdW-DF2": 323.0, "r²SCAN+rVV10": 323.0, "optB88-vdW": 323.0}, {"member": "W(CH3)6", "note": "None up to 923 K in RPBE. With shared crowding, 673 K. Any metal from the precursor by itself grows at this compound face's rates, though it would soon cover the face, so such growth may be false. The precursor's carbon has no sink in the model's main runs, so any that stays shuts the face, and limits the growth by assumption. A lack of deposition by the precursor alone, or a window's upper end, is therefore no sign that it's stable. In the other limit, if its carbon can also become graphite with no barrier, which may be too easy, the precursor alone first goes on depositing at 275 °C in rev-vdW-DF2. Only bare C atoms and chains become graphite, so any other fragments can jam the face, and delay that by over 100 K. Near or below the simulated amounts of CHC*, DFT's layers rebuild the face or react, so their saturation is unsure, and a real face may go on reacting.", "rev-vdW-DF2": 473.0, "r²SCAN+rVV10": 473.0, "optB88-vdW": 498.0}, {"member": "W(CO)6", "note": "None up to 923 K in rev-vdW-DF2, r²SCAN+rVV10, optB88-vdW and RPBE. Any metal from the precursor by itself grows at this compound face's rates, though it would soon cover the face, so such growth may be false. The precursor's carbon has no sink in the model's main runs, so any that stays shuts the face, and limits the growth by assumption. A lack of deposition by the precursor alone, or a window's upper end, is therefore no sign that it's stable. In the other limit, if its carbon can also become graphite with no barrier, which may be too easy, the precursor alone first goes on depositing at 250 °C in rev-vdW-DF2. Only bare C atoms and chains become graphite, so any other fragments can jam the face, and delay that by over 100 K."}], "agreement": {"margin": 25.0, "all methods": {"on_each_member's_sign": {"agree": 3, "disagree": 0}, "on_each_pair's_order": {"agree": 1, "disagree": 0, "too_close_to_tell": 2}}, "r²SCAN+rVV10 against rev-vdW-DF2": {"on_each_member's_sign": {"agree": 3, "disagree": 0}, "on_each_pair's_order": {"agree": 2, "disagree": 0, "too_close_to_tell": 1}, "mean_difference": -25.0, "mean_absolute_difference_as_percent_of_the_mean_size": 5.8, "mean_absolute_difference_in_changes_between_members_as_percent_of_their_mean_size": 42.9}, "optB88-vdW against rev-vdW-DF2": {"on_each_member's_sign": {"agree": 3, "disagree": 0}, "on_each_pair's_order": {"agree": 1, "disagree": 0, "too_close_to_tell": 2}, "mean_difference": -50.0, "mean_absolute_difference_as_percent_of_the_mean_size": 15.5, "mean_absolute_difference_in_changes_between_members_as_percent_of_their_mean_size": 114.3}}}, {"quantity": "the lowest temperature at which the precursor by itself goes on depositing if its carbon can also become graphite with no barrier, in K", "methods_and_checks": ["Our own mean-field simulations of thermal ALD on one face of the film, every 25 °C from 50 to 650 °C, with rate constants from plane-wave DFT: rev-vdW-DF2's structures and vibrations, and each functional's single points. Doses are 10 Pa of the precursor for 2 s and 100 Pa of each co-reactant for 10 s. optB88-vdW is close kin to rev-vdW-DF2, and RPBE has no dispersion, which can give a molecule a false barrier to landing. The model has only the film's own surface and buries free carbon only where a quantity says so, so it can miss the decomposition that ends a real window. It assumes that by-products never return, so that an uphill cycle can run, that a dose of Si or B limits itself, and that just one layer of a compound film can react in a cycle, and mixes freely. It also assumes that H and a co-reactant's own species don't crowd the precursor's, though in DFT's layers they do. Many windows rest on that, so a note gives rev-vdW-DF2's value with shared crowding where it differs. Each cycle has its own list of steps, whose choice can change a carbon-bearing precursor's growth hundreds of times, and decide whether there is any. A full layer can jam, since a step's products need their whole size in it, which can give a false lack of growth. Growth can be very sensitive to those sizes: making one residue 7% smaller cut one cycle's a hundredfold, and giving fragments that differ only in H their own sizes, in place of one, moved some onsets by over 200 K, in several functionals alike. Growth counts as the film's where it's near its composition, the precursor doesn't go on depositing with its residues, and no one foreign solid stays favoured, with over one atom a nm² of its foreign elements on the face, through all the doses (in unlimited growth, the precursor's) of the last cycle, or of most of the last ones where they swing. One usually is after some dose, so a real film may be impure. Growth doesn't count as self-limited where a longer dose of the precursor, or of a co-reactant with Al or Zn, was found to raise the deposit steeply, to several layers. All four functionals put every checked deposition from a halide, a carbonyl or RuO4 too far uphill, by about half of its enthalpy's mean size, so a lack of growth, or etching, may be false even where they agree. This model missed our pass mark against published processes (70% of each outcome right, and temperatures within 50 K, better than guessing their median and 75% in order). So did an earlier version, whose cases guided its changes. It ran at its own doses, on flat faces, and is fitted to no case, but wasn't built blind to any. Growth counted, self-limited or not, at any temperature that the paper tried, unless one foreign solid stayed favoured. The figures are rev-vdW-DF2's. Its new cases are too few for a pass. Of 6 processes that grew the metal, it grew it in 3, but all of those are just old cases with one more dose. In 6 that grew an oxide or a nitride, it grew no metal, but nothing else either. For 7 precursors, its temperatures of decomposition were a mean 219 K from the published ones (42% of the absolute temperature; +162 K with its sign), or 120 K (23%; +40 K) if their carbon can become graphite, against 85 K for guessing their median. Many of the published ones are only upper bounds, and one is disputed. On the old cases, which are no test of the changes, it grew the metal in 19 of the 24 that did (RPBE in 4, and rev-vdW-DF2 in 2 if every adsorbate crowds every other), and wrongly in 3 of the 11 that didn't. It was off by 78 K (16%; +58 K) in 18 lowest reported temperatures of growth, against 47 K for guessing, and by 267 K (50%; +255 K) in 8 of decomposition, or 126 K (24%; +37 K) with graphite, against 86 K. Temperatures outside 50 to 650 °C count as those ends, and without graphite 9 of the 15 precursors didn't decompose below 650 °C. Most of the processes that grew the metal burn the ligands of Ru, Rh or Ir, and none confirms the model's growth from a chloride, or of a silicide or an aluminide. The model also missed our pass mark on published processes for Co, Cu, Ni, Pt, W and four nitrides, with no silicide or aluminide among them. They were listed beforehand, but the model was then changed after runs on closely related cycles, and a few weren't calculated. In rev-vdW-DF2 it grew the metal in 13 of 15 that did (7 if every adsorbate crowds every other, and 4 in RPBE), though two of those were only a Cu precursor's own decomposition. The count stayed at 13 until more of nitrogen's steps were added, which made it 14, but that came after these results had been seen, so the gain is no test. It grew the metal in just 2 of 12 more that had been set aside as poorer tests. It grew a conducting nitride in 2 of 10 that did, and only from 450 °C. Of 28 that gave an oxide, another nitride or nothing, it wrongly grew the conductor in 11 (4 with that crowding), and nothing in 14. With O₂ or O₃ as the only co-reactant, all 12 processes of Co, Cu, Ni and W really gave oxides, but it gave the metal in 7. It was off by a mean 122 K (23% of the absolute temperature; +89 K with its sign) in 11 lowest reported temperatures of growth, most of all on the nitrides, against 79 K for guessing their median. In 11 temperatures of decomposition, many only bounds and none on Cu or Ni, it was off by 264 K (51%; +264 K), or 135 K (26%; +84 K) with graphite, against 66 K. Those figures count as 650 °C the 2 that didn't grow below that, and the 7 that didn't decompose (1 with graphite)."], "members": [{"member": "W((CH3)3CN)2(N(CH3)2)2", "note": "No temperature can be given in RPBE. Any metal from the precursor by itself grows at this compound face's rates, though it would soon cover the face, so such growth may be false. At 350 to 425 °C in rev-vdW-DF2; 375 to 450 °C in r²SCAN+rVV10; 350 to 425 °C in optB88-vdW the deposit rises in step with the precursor's dose, though the precursor alone deposits almost nothing. That run has only the shared steps, and may crowd the precursor's own O, N or Si differently, so either result may be false. The precursor's carbon has no sink in the model's main runs, so any that stays shuts the face, and limits the growth by assumption. A lack of deposition by the precursor alone, or a window's upper end, is therefore no sign that it's stable. In the other limit, if its carbon can also become graphite with no barrier, which may be too easy, the precursor alone first goes on depositing at 600 °C in rev-vdW-DF2. Only bare C atoms and chains become graphite, so any other fragments can jam the face, and delay that by over 100 K. Near or below the simulated amounts of N*, DFT's layers rebuild the face or react, so their saturation is unsure, and a real face may go on reacting.", "rev-vdW-DF2": 873.0, "r²SCAN+rVV10": 873.0, "optB88-vdW": 873.0}, {"member": "W(C6H6)2", "note": "No temperature can be given in r²SCAN+rVV10, optB88-vdW and RPBE. The precursor's carbon has no sink in the model's main runs, so any that stays shuts the face, and limits the growth by assumption. A lack of deposition by the precursor alone, or a window's upper end, is therefore no sign that it's stable. In the other limit, if its carbon can also become graphite with no barrier, which may be too easy, the precursor alone first goes on depositing at 650 °C in rev-vdW-DF2. Only bare C atoms and chains become graphite, so any other fragments can jam the face, and delay that by over 100 K.", "rev-vdW-DF2": 923.0}, {"member": "W(CH3)6", "note": "No temperature can be given in RPBE. With shared crowding, 573 K. Any metal from the precursor by itself grows at this compound face's rates, though it would soon cover the face, so such growth may be false. The precursor's carbon has no sink in the model's main runs, so any that stays shuts the face, and limits the growth by assumption. A lack of deposition by the precursor alone, or a window's upper end, is therefore no sign that it's stable. In the other limit, if its carbon can also become graphite with no barrier, which may be too easy, the precursor alone first goes on depositing at 275 °C in rev-vdW-DF2. Only bare C atoms and chains become graphite, so any other fragments can jam the face, and delay that by over 100 K. Near or below the simulated amounts of CHC*, DFT's layers rebuild the face or react, so their saturation is unsure, and a real face may go on reacting.", "rev-vdW-DF2": 548.0, "r²SCAN+rVV10": 523.0, "optB88-vdW": 573.0}, {"member": "W(CO)6", "note": "No temperature can be given in RPBE. Any metal from the precursor by itself grows at this compound face's rates, though it would soon cover the face, so such growth may be false. The precursor's carbon has no sink in the model's main runs, so any that stays shuts the face, and limits the growth by assumption. A lack of deposition by the precursor alone, or a window's upper end, is therefore no sign that it's stable. In the other limit, if its carbon can also become graphite with no barrier, which may be too easy, the precursor alone first goes on depositing at 250 °C in rev-vdW-DF2. Only bare C atoms and chains become graphite, so any other fragments can jam the face, and delay that by over 100 K.", "rev-vdW-DF2": 523.0, "r²SCAN+rVV10": 573.0, "optB88-vdW": 523.0}], "agreement": {"margin": 25.0, "all methods": {"on_each_member's_sign": {"agree": 3, "disagree": 0}, "on_each_pair's_order": {"agree": 2, "disagree": 1}}, "r²SCAN+rVV10 against rev-vdW-DF2": {"on_each_member's_sign": {"agree": 3, "disagree": 0}, "on_each_pair's_order": {"agree": 2, "disagree": 0, "too_close_to_tell": 1}, "mean_difference": 8.33, "mean_absolute_difference_as_percent_of_the_mean_size": 3.9, "mean_absolute_difference_in_changes_between_members_as_percent_of_their_mean_size": 21.4}, "optB88-vdW against rev-vdW-DF2": {"on_each_member's_sign": {"agree": 3, "disagree": 0}, "on_each_pair's_order": {"agree": 2, "disagree": 0, "too_close_to_tell": 1}, "mean_difference": 8.33, "mean_absolute_difference_as_percent_of_the_mean_size": 1.3, "mean_absolute_difference_in_changes_between_members_as_percent_of_their_mean_size": 7.1}}}, {"quantity": "the width of the film's window of self-limited growth up to 400 °C, in K (25 for each temperature in it)", "methods_and_checks": ["Our own mean-field simulations of thermal ALD on one face of the film, every 25 °C from 50 to 650 °C, with rate constants from plane-wave DFT: rev-vdW-DF2's structures and vibrations, and each functional's single points. Doses are 10 Pa of the precursor for 2 s and 100 Pa of each co-reactant for 10 s. optB88-vdW is close kin to rev-vdW-DF2, and RPBE has no dispersion, which can give a molecule a false barrier to landing. The model has only the film's own surface and buries free carbon only where a quantity says so, so it can miss the decomposition that ends a real window. It assumes that by-products never return, so that an uphill cycle can run, that a dose of Si or B limits itself, and that just one layer of a compound film can react in a cycle, and mixes freely. It also assumes that H and a co-reactant's own species don't crowd the precursor's, though in DFT's layers they do. Many windows rest on that, so a note gives rev-vdW-DF2's value with shared crowding where it differs. Each cycle has its own list of steps, whose choice can change a carbon-bearing precursor's growth hundreds of times, and decide whether there is any. A full layer can jam, since a step's products need their whole size in it, which can give a false lack of growth. Growth can be very sensitive to those sizes: making one residue 7% smaller cut one cycle's a hundredfold, and giving fragments that differ only in H their own sizes, in place of one, moved some onsets by over 200 K, in several functionals alike. Growth counts as the film's where it's near its composition, the precursor doesn't go on depositing with its residues, and no one foreign solid stays favoured, with over one atom a nm² of its foreign elements on the face, through all the doses (in unlimited growth, the precursor's) of the last cycle, or of most of the last ones where they swing. One usually is after some dose, so a real film may be impure. Growth doesn't count as self-limited where a longer dose of the precursor, or of a co-reactant with Al or Zn, was found to raise the deposit steeply, to several layers. All four functionals put every checked deposition from a halide, a carbonyl or RuO4 too far uphill, by about half of its enthalpy's mean size, so a lack of growth, or etching, may be false even where they agree. This model missed our pass mark against published processes (70% of each outcome right, and temperatures within 50 K, better than guessing their median and 75% in order). So did an earlier version, whose cases guided its changes. It ran at its own doses, on flat faces, and is fitted to no case, but wasn't built blind to any. Growth counted, self-limited or not, at any temperature that the paper tried, unless one foreign solid stayed favoured. The figures are rev-vdW-DF2's. Its new cases are too few for a pass. Of 6 processes that grew the metal, it grew it in 3, but all of those are just old cases with one more dose. In 6 that grew an oxide or a nitride, it grew no metal, but nothing else either. For 7 precursors, its temperatures of decomposition were a mean 219 K from the published ones (42% of the absolute temperature; +162 K with its sign), or 120 K (23%; +40 K) if their carbon can become graphite, against 85 K for guessing their median. Many of the published ones are only upper bounds, and one is disputed. On the old cases, which are no test of the changes, it grew the metal in 19 of the 24 that did (RPBE in 4, and rev-vdW-DF2 in 2 if every adsorbate crowds every other), and wrongly in 3 of the 11 that didn't. It was off by 78 K (16%; +58 K) in 18 lowest reported temperatures of growth, against 47 K for guessing, and by 267 K (50%; +255 K) in 8 of decomposition, or 126 K (24%; +37 K) with graphite, against 86 K. Temperatures outside 50 to 650 °C count as those ends, and without graphite 9 of the 15 precursors didn't decompose below 650 °C. Most of the processes that grew the metal burn the ligands of Ru, Rh or Ir, and none confirms the model's growth from a chloride, or of a silicide or an aluminide. The model also missed our pass mark on published processes for Co, Cu, Ni, Pt, W and four nitrides, with no silicide or aluminide among them. They were listed beforehand, but the model was then changed after runs on closely related cycles, and a few weren't calculated. In rev-vdW-DF2 it grew the metal in 13 of 15 that did (7 if every adsorbate crowds every other, and 4 in RPBE), though two of those were only a Cu precursor's own decomposition. The count stayed at 13 until more of nitrogen's steps were added, which made it 14, but that came after these results had been seen, so the gain is no test. It grew the metal in just 2 of 12 more that had been set aside as poorer tests. It grew a conducting nitride in 2 of 10 that did, and only from 450 °C. Of 28 that gave an oxide, another nitride or nothing, it wrongly grew the conductor in 11 (4 with that crowding), and nothing in 14. With O₂ or O₃ as the only co-reactant, all 12 processes of Co, Cu, Ni and W really gave oxides, but it gave the metal in 7. It was off by a mean 122 K (23% of the absolute temperature; +89 K with its sign) in 11 lowest reported temperatures of growth, most of all on the nitrides, against 79 K for guessing their median. In 11 temperatures of decomposition, many only bounds and none on Cu or Ni, it was off by 264 K (51%; +264 K), or 135 K (26%; +84 K) with graphite, against 66 K. Those figures count as 650 °C the 2 that didn't grow below that, and the 7 that didn't decompose (1 with graphite)."], "members": [{"member": "W((CH3)3CN)2(N(CH3)2)2", "note": "Any metal from the precursor by itself grows at this compound face's rates, though it would soon cover the face, so such growth may be false. At 350 to 425 °C in rev-vdW-DF2; 375 to 450 °C in r²SCAN+rVV10; 350 to 425 °C in optB88-vdW the deposit rises in step with the precursor's dose, though the precursor alone deposits almost nothing. That run has only the shared steps, and may crowd the precursor's own O, N or Si differently, so either result may be false. The precursor's carbon has no sink in the model's main runs, so any that stays shuts the face, and limits the growth by assumption. A lack of deposition by the precursor alone, or a window's upper end, is therefore no sign that it's stable. In the other limit, if its carbon can also become graphite with no barrier, which may be too easy, the precursor alone first goes on depositing at 600 °C in rev-vdW-DF2. Only bare C atoms and chains become graphite, so any other fragments can jam the face, and delay that by over 100 K. Near or below the simulated amounts of N* and Si*, DFT's layers rebuild the face or react, so their saturation is unsure, and a real face may go on reacting.", "rev-vdW-DF2": 0.0, "r²SCAN+rVV10": 0.0, "optB88-vdW": 0.0, "RPBE": 0.0}, {"member": "W(C6H6)2", "note": "The precursor's carbon has no sink in the model's main runs, so any that stays shuts the face, and limits the growth by assumption. A lack of deposition by the precursor alone, or a window's upper end, is therefore no sign that it's stable. In the other limit, if its carbon can also become graphite with no barrier, which may be too easy, the precursor alone first goes on depositing at 650 °C in rev-vdW-DF2. Only bare C atoms and chains become graphite, so any other fragments can jam the face, and delay that by over 100 K. Near or below the simulated amounts of Si*, DFT's layers rebuild the face or react, so their saturation is unsure, and a real face may go on reacting.", "rev-vdW-DF2": 0.0, "r²SCAN+rVV10": 0.0, "optB88-vdW": 0.0, "RPBE": 0.0}, {"member": "W(CH3)6", "note": "Any metal from the precursor by itself grows at this compound face's rates, though it would soon cover the face, so such growth may be false. The precursor's carbon has no sink in the model's main runs, so any that stays shuts the face, and limits the growth by assumption. A lack of deposition by the precursor alone, or a window's upper end, is therefore no sign that it's stable. In the other limit, if its carbon can also become graphite with no barrier, which may be too easy, the precursor alone first goes on depositing at 275 °C in rev-vdW-DF2. Only bare C atoms and chains become graphite, so any other fragments can jam the face, and delay that by over 100 K. Near or below the simulated amounts of CHC* and Si*, DFT's layers rebuild the face or react, so their saturation is unsure, and a real face may go on reacting.", "rev-vdW-DF2": 0.0, "r²SCAN+rVV10": 0.0, "optB88-vdW": 0.0, "RPBE": 0.0}, {"member": "W(CO)6", "note": "Any metal from the precursor by itself grows at this compound face's rates, though it would soon cover the face, so such growth may be false. The precursor's carbon has no sink in the model's main runs, so any that stays shuts the face, and limits the growth by assumption. A lack of deposition by the precursor alone, or a window's upper end, is therefore no sign that it's stable. In the other limit, if its carbon can also become graphite with no barrier, which may be too easy, the precursor alone first goes on depositing at 250 °C in rev-vdW-DF2. Only bare C atoms and chains become graphite, so any other fragments can jam the face, and delay that by over 100 K. Near or below the simulated amounts of CHC* and Si*, DFT's layers rebuild the face or react, so their saturation is unsure, and a real face may go on reacting.", "rev-vdW-DF2": 0.0, "r²SCAN+rVV10": 0.0, "optB88-vdW": 0.0, "RPBE": 0.0}, {"member": "WBr5", "note": "With shared crowding, 0 K. Any metal from the precursor by itself grows at this compound face's rates, though it would soon cover the face, so such growth may be false. WBr4 (which is assumed to be as volatile as WCl4) leaves as fast as its vapour pressure in the model allows at 150 °C in rev-vdW-DF2; 200 to 225 °C in optB88-vdW. That rate is an upper bound, and the pressure can be several powers of ten off, so any etching, onset or end of growth there is unsure. In rev-vdW-DF2 at 275 to 400 °C a dose converts or removes nearly all of the main solid in the one layer within reach, so with a deeper reach it might go on. Near or below the simulated amounts of Si*, DFT's layers rebuild the face or react, so their saturation is unsure, and a real face may go on reacting.", "optB88-vdW": 150.0, "RPBE": 0.0}, {"member": "WCl5", "note": "With shared crowding, 0 K. At 325 °C rev-vdW-DF2 favours solid WCl3 after WCl5, by 0.13 eV an atom. The model keeps such atoms on top, for another dose to remove, so a real film may be less pure, or that solid. That rate is an upper bound, and the pressure can be several powers of ten off, so any etching, onset or end of growth there is unsure. At 225 °C in rev-vdW-DF2 the cycles don't settle, but swing, and their mean is given. Such swings need the model's uniform layer, and may not be real. Up to 400 °C the film is etched as WCl4 in only some functionals (375 to 400 °C in RPBE), so that may be their error. In rev-vdW-DF2 at 225 and 275 to 400 °C a dose converts or removes nearly all of the main solid in the one layer within reach, so with a deeper reach it might go on. Near or below the simulated amounts of Cl* and Si*, DFT's layers rebuild the face or react, so their saturation is unsure, and a real face may go on reacting.", "rev-vdW-DF2": 200.0, "r²SCAN+rVV10": 100.0, "RPBE": 0.0}, {"member": "WCl6", "note": "With shared crowding, 0 K. At 325 °C rev-vdW-DF2 favours solid WCl3 after WCl6, by 0.14 eV an atom. The model keeps such atoms on top, for another dose to remove, so a real film may be less pure, or that solid. Up to 400 °C the film is etched as WCl5 in only some functionals (325 °C in RPBE), so that may be their error. Up to 400 °C the film is etched as WCl4 in only some functionals (350 to 400 °C in RPBE), so that may be their error. Whether the film grows up to 400 °C in rev-vdW-DF2 is reversed if a metal atom can join or leave the film with one halogen, as at a kink. In rev-vdW-DF2 at 225 to 400 °C a dose converts or removes nearly all of the main solid in the one layer within reach, so with a deeper reach it might go on. Near or below the simulated amounts of Cl* and Si*, DFT's layers rebuild the face or react, so their saturation is unsure, and a real face may go on reacting.", "r²SCAN+rVV10": 50.0, "RPBE": 0.0}, {"member": "WF6", "note": "With shared crowding, 50 K. A functional was run so long at one temperature at most, so growth may start late at others too. In rev-vdW-DF2 at 325 to 400 °C a dose converts or removes nearly all of the main solid in the one layer within reach, so with a deeper reach it might go on. Near or below the simulated amounts of F* and Si*, DFT's layers rebuild the face or react, so their saturation is unsure, and a real face may go on reacting.", "RPBE": 0.0}, {"member": "WO2Cl2", "note": "SiO leaves as fast as its vapour pressure in the model allows at 550 to 650 °C in rev-vdW-DF2; 550 to 650 °C in optB88-vdW; 425 to 450 °C in RPBE. That rate is an upper bound, and the pressure can be several powers of ten off, so any etching, onset or end of growth there is unsure. In rev-vdW-DF2 WO2Cl2's dose is over 10,000 times its vapour pressure at 50 °C, so it would probably just condense there. The model doesn't let it, so any growth there may be false. Near or below the simulated amounts of O* and Si*, DFT's layers rebuild the face or react, so their saturation is unsure, and a real face may go on reacting.", "rev-vdW-DF2": 0.0, "r²SCAN+rVV10": 0.0, "optB88-vdW": 0.0, "RPBE": 0.0}, {"member": "WOCl4", "note": "That rate is an upper bound, and the pressure can be several powers of ten off, so any etching, onset or end of growth there is unsure. Near or below the simulated amounts of O* and Si*, DFT's layers rebuild the face or react, so their saturation is unsure, and a real face may go on reacting.", "rev-vdW-DF2": 0.0, "r²SCAN+rVV10": 0.0, "optB88-vdW": 0.0, "RPBE": 0.0}, {"member": "WOF4", "note": "SiO leaves as fast as its vapour pressure in the model allows at 550 to 600 °C in rev-vdW-DF2; 550 to 650 °C in optB88-vdW. That rate is an upper bound, and the pressure can be several powers of ten off, so any etching, onset or end of growth there is unsure. Near or below the simulated amounts of F*, O* and Si*, DFT's layers rebuild the face or react, so their saturation is unsure, and a real face may go on reacting.", "rev-vdW-DF2": 0.0, "r²SCAN+rVV10": 0.0, "optB88-vdW": 0.0, "RPBE": 0.0}]}]}